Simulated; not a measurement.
{"series": "The ideal strength of diamond-cubic Si in shear on (1 1 1) along [1 1 -2], by its share of As on Si sites", "what_changes": "the guest's share, in an ordered cell", "about": "These values are gathered from the members' own records, and the series may have further members that aren't given here. A pair of members is compared in the methods that have both. The methods disagree on it if two put it in opposite orders, each by more than any stated margin, and it's otherwise too close to tell if one is within that margin. Signs are counted likewise. A percentage is null where the mean size is within the margin. Agreement between methods doesn't show that they're right.", "quantities": [{"quantity": "the peak stress, in GPa", "methods_and_checks": ["The ideal strength is the first peak of the true stress against the engineering strain, along a path that keeps the cell's periodicity and the symmetry that the load leaves. It is an upper bound for a crystal with no defects, and real ones usually fail far below it. But where a guest's first peak comes at under 65% of the strain of the pure host's, its path is followed on, and a clearly higher peak is given in its place, unless the cell keeps a strain of over 5% along the load, or a change in energy of over 0.2 eV, once it's unloaded from there. Each functional followed its own path in VASP 6.6.1 (a patched build), but any value of HSE06's is an estimate from a single point. Earlier instabilities were tested only in the pure host. Values of this sort haven't been checked against measurements."], "members": [{"member": "1 of 32 Si sites", "note": "HSE06's estimate is rough, since on its coarser k-mesh the same estimate of r²SCAN's own stress is 19% off. ", "r2SCAN": 9.06, "PBEsol": 6.42, "RPBE": 7.5, "HSE06": 9.86}, {"member": "1 of 16 Si sites", "note": "HSE06's estimate is rough, since on its coarser k-mesh the same estimate of r²SCAN's own stress is 8% off. ", "r2SCAN": 8.72, "PBEsol": 5.97, "RPBE": 7.09, "HSE06": 9.99}, {"member": "1 of 8 Si sites", "note": "HSE06's estimate is rough, since on its coarser k-mesh the same estimate of r²SCAN's own stress is 13% off. The peak is far out, so a distortion that the path forbids may well set in much earlier. ", "r2SCAN": 7.88, "PBEsol": 5.2, "RPBE": 6.34, "HSE06": 7.84}], "agreement": {"margin": 0.2, "all methods": {"on_each_member's_sign": {"agree": 3, "disagree": 0}, "on_each_pair's_order": {"agree": 2, "disagree": 0, "too_close_to_tell": 1}}, "PBEsol against r2SCAN": {"on_each_member's_sign": {"agree": 3, "disagree": 0}, "on_each_pair's_order": {"agree": 3, "disagree": 0}, "mean_difference": -2.69, "mean_absolute_difference_as_percent_of_the_mean_size": 31.4, "mean_absolute_difference_in_changes_between_members_as_percent_of_their_mean_size": 9.3}, "RPBE against r2SCAN": {"on_each_member's_sign": {"agree": 3, "disagree": 0}, "on_each_pair's_order": {"agree": 3, "disagree": 0}, "mean_difference": -1.58, "mean_absolute_difference_as_percent_of_the_mean_size": 18.4, "mean_absolute_difference_in_changes_between_members_as_percent_of_their_mean_size": 7.6}, "HSE06 against r2SCAN": {"on_each_member's_sign": {"agree": 3, "disagree": 0}, "on_each_pair's_order": {"agree": 2, "disagree": 0, "too_close_to_tell": 1}, "mean_difference": 0.677, "mean_absolute_difference_as_percent_of_the_mean_size": 8.2, "mean_absolute_difference_in_changes_between_members_as_percent_of_their_mean_size": 111.0}}}, {"quantity": "the peak stress's change from the pure host's, in per cent", "methods_and_checks": ["The ideal strength is the first peak of the true stress against the engineering strain, along a path that keeps the cell's periodicity and the symmetry that the load leaves. It is an upper bound for a crystal with no defects, and real ones usually fail far below it. But where a guest's first peak comes at under 65% of the strain of the pure host's, its path is followed on, and a clearly higher peak is given in its place, unless the cell keeps a strain of over 5% along the load, or a change in energy of over 0.2 eV, once it's unloaded from there. Each functional followed its own path in VASP 6.6.1 (a patched build), but any value of HSE06's is an estimate from a single point. Earlier instabilities were tested only in the pure host. Values of this sort haven't been checked against measurements."], "members": [{"member": "1 of 32 Si sites", "note": "HSE06's estimate is rough, since on its coarser k-mesh the same estimate of r²SCAN's own stress is 19% off. ", "RPBE": -3.9}, {"member": "1 of 16 Si sites", "note": "HSE06's estimate is rough, since on its coarser k-mesh the same estimate of r²SCAN's own stress is 8% off. ", "PBEsol": -10.9, "RPBE": -9.1}, {"member": "1 of 8 Si sites", "note": "HSE06's estimate is rough, since on its coarser k-mesh the same estimate of r²SCAN's own stress is 13% off. The peak is far out, so a distortion that the path forbids may well set in much earlier. ", "r2SCAN": -16.7, "PBEsol": -22.3, "RPBE": -18.8}]}]}